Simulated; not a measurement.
{"formula": "Rb2Cu2VTe4", "space_group": "C222", "property": "Bader charges", "method": {"name": "r²SCAN+rVV10, with Bader's analysis of the density", "program": "our DFT code", "known_error": "In our tests on over 100 crystals, our DFT code's and VASP's mean charges of an element differed by 0.01 e in the median, and by about 0.3 e at most, in perchlorates, where our DFT code's match a calculation with all the electrons."}, "notes": ["A Bader charge is not an oxidation state: in a salt it's usually smaller, and in an alloy it also counts how the atoms share the space.", "Our own script averages the atoms' charges, and gives any maximum of the density on a bond between two like atoms of a non-metal or metalloid to those atoms.", "Electrons between the atoms, as in an electride, count as an atom's unless the density has a maximum there.", "The values leave out spin–orbit coupling.", "The remaining notes are on the crystal's structure and ground state.", "r²SCAN+rVV10 can give a metal moments that are too large, or that the real one lacks, and can choose the wrong order."], "caution": "The crystal's structure or ground state is in some doubt; see the notes after the results.", "structure": {"cell": {"a": 6.123, "b": 14.312, "c": 6.124}, "sites": [["Rb", "4k", 0.25, 0.25, 0.252], ["Cu", "2a", 0, 0, 0], ["Cu", "2c", 0.5, 0, 0.5], ["V", "2b", 0, 0.5, 0], ["Te", "8l", 0.2481, 0.3998, 0.7524]], "relaxed_in": "r²SCAN+rVV10", "starting_structure": "a guess, made by putting other elements into another crystal's structure, and relaxing or resizing it with learned potentials"}, "values": {"mean_charges_e": {"Rb": 0.79, "Cu": 0.19, "V": 1.16, "Te": -0.78}, "mean_basin_volumes_Å3": {"Rb": 28.1, "Cu": 16.4, "V": 12.7, "Te": 41.7}}, "ground_state": {"method": "r²SCAN+rVV10", "program": "our DFT code", "energy_above_hull_meV_per_atom": 0, "magnetic_order": "ferromagnetic", "kind_of_order_is_decided_in_this_method": false}, "notes_on_the_results": {"notes": ["The remaining notes are on the crystal's structure and ground state.", "The magnetic order is undecided, since the lowest states are too close to rank with confidence."]}, "run_times": {"this_property": ["Our DFT code, r²SCAN+rVV10 single point with Bader charges (9 atoms, 320 k-points, spin-polarised): 1.7 min on 16 vCPUs (Intel Xeon)."]}}